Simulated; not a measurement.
{"property": "how strain changes a point defect's energies", "host": "α-quartz", "formula": "SiO2", "defect": "Sn on a site of Si paired with an interstitial F", "symbol": "Sn_Si–F_i", "method": "Plane-wave PAW DFT, in a supercell of 144 sites with one k-point away from Γ, Gaussian smearing of 0.01 eV and no symmetry, at 0 K and without vibrations, dispersion or spin–orbit coupling. Each charge starts from its own lowest site, structure and spin, which a search of many sites, rebonded shapes and random moves had found in r²SCAN and HSE06, without strain and with an older build. HSE06 relaxed the atoms to 0.005 eV/Å without strain, and to 0.01 at each strain of the series. DD-r²SCAN and r²SCAN each moved the atoms again, without strain. Each method has its own lattice and elastic constants, and its cutoff's middle is 510 eV in HSE06, 570 eV in DD-r²SCAN and 570 eV in r²SCAN. DD-r²SCAN is a dielectric-dependent global hybrid on r²SCAN, whose 41.7% of exact exchange is the inverse of r²SCAN's optical permittivity. G₀W₀ gives only the slope of the host's gap, on r²SCAN's orbitals and lattice and among 4×4×2 k-points, and warned that its gap or screening isn't converged. Each relaxed cell was searched for lower electronic states, with an open shell's net spin held. A strained one starts from the unstrained structure and magnetic order, so another form may come lower under strain. Dipoles come from the stress less the perfect supercell's, averaged over the defect's own symmetry. Charged formation energies have Kumagai and Oba's correction, with r²SCAN's static permittivity and its slope in the strain. Their dipoles take the band edge's own slope, in place of the program's estimated offset.", "known_error": "Against measurements, and as a share of their mean size, HSE06 missed the volumes of 12 dopants in Si, Ge, GaAs and diamond by 20% on average, the pressure shifts of 16 levels in Si, Ge, GaAs and InP by 19%, and the traceless dipoles of 6 defects in Si and diamond by 26%, with every clear sign right. Most of those levels' shifts are largely the band's own. No other host was checked, and so no oxide or nitride.", "definitions": "Strain and stress are positive in tension. The conventional cell's a lies along x and its b in the plane of x and y, and tensors are listed as xx, yy, zz, yz, xz and xy. The elastic dipole is minus the formation energy's slope in the strain, with the atoms' chemical potentials fixed. The relaxation volume is that energy's slope in the pressure, where 1 Å³ is 6.24 meV/GPa. It's the crystal's change of volume at a fixed number of sites. An atom's listed neighbours are only its nearest, and may leave out bonds that are over about a tenth longer. A charged defect's values depend on where its electrons go, and have the Fermi level tied to the valence band's top unless they name the conduction band. Where a strain splits either edge, dipoles and slopes take its mean, while the series takes the highest valence state and the lowest conduction one. Under biaxial strain the crystal is a film on the named plane with a free face, and under uniaxial stress a bar along the named direction with free sides, both by linear elasticity. Slopes are for the printed orientation under each equivalent plane or direction. The series takes at each sign the one that lowers the energy most, as if the defect could turn. Each charge is oriented and turned by itself, so the difference of two charges' printed slopes needn't be a level's. The values hold only for the printed form and its copies under the host's symmetry. Any form on an unlike site or along an unlike bond wasn't strained, though it can lie close in energy and have slopes of the other sign.", "notes": ["In this host relaxation volumes, and the slopes that follow from them, can depend on the supercell's size. In r²SCAN a larger supercell changed 5 of 14 tested states' relaxation volumes in this host by 12 to 26%.", "A charged state's volume from the pressure series' energies is rough in this host. A level that involves a strongly relaxed state can depend on the cell. ", "By the search it can also take the charge +1, at which it wasn't strained.", "All the methods share a supercell and k-point that needn't have the host's symmetry. Where an unpaired electron has nearly equal orbitals to choose from, that can pick one or turn the dipole.", "At a biaxial strain of +1% in HSE06, the charge 0 may have changed its form, as an atom moved 1.08 Å and its energy is 36 meV lower than the stresses account for.", "At a biaxial strain of +2% in HSE06, the charge 0 may have changed its form, as an atom moved 0.98 Å.", "At a uniaxial strain of +1% in HSE06, the charge 0 may have changed its form, as an atom moved 1.18 Å and its energy is 42 meV lower than the stresses account for.", "The series has no value for the charge -1 at a biaxial strain of +1% and a biaxial strain of +2%, since the whole supercell distorted, so the strained host may not be stable around it."], "host_crystal": {"space_group": "P3_221", "a_b_c_Å": {"HSE06": [4.982, 4.982, 5.467], "DD-r²SCAN": [4.904, 4.904, 5.392], "r²SCAN": [4.919, 4.919, 5.416]}, "volume_per_atom_Å3": {"HSE06": 13.06, "DD-r²SCAN": 12.48, "r²SCAN": 12.61}, "bulk_modulus_GPa": {"HSE06": 32, "DD-r²SCAN": 36, "r²SCAN": 38}, "elastic_constants_in_HSE06_GPa": {"C11": 87, "C12": -3, "C13": 7, "C14": 20, "C24": -20, "C33": 94, "C44": 55, "C56": 20, "C66": 45}, "band_gap_eV": {"HSE06": 7.7, "DD-r²SCAN": 10.63, "r²SCAN": 6.61}, "gap_under_pressure_meV_per_GPa": {"HSE06": 105.0, "DD-r²SCAN": 129.0, "r²SCAN": 93.1, "G₀W₀": 77.2}, "dipole_to_add_per_unit_charge_for_the_conduction_band_in_HSE06_eV": [3.5, 3.5, 3.0, 0.0, 0.0, 0.0]}, "states": [{"charge": 0, "net_spin_μB": 1, "structure_in_HSE06": {"point_group_within_0.04_Å": "1", "in_words": "One F lies between the sites, with 1 Sn at 2.01 Å and 1 O at 2.08 Å. One Sn has 3 O at 1.91 to 1.93 Å, 1 F at 2.01 Å and 1 O at 2.08 Å, and lies 0.25 Å from a site of Si, which in the perfect crystal has 4 neighbours at a mean 1.61 Å. One O has 1 Si at 1.68 Å and 1 Sn at 2.08 Å, and lies 0.45 Å from a site of O, which in the perfect crystal has 2 neighbours at a mean 1.61 Å. The host's other largest moves are O by 0.71 Å, O by 0.46 Å, O by 0.40 Å and Si by 0.31 Å. The largest moments, in μB, are 0.69 on O and 0.24 on F.", "nearest_atoms_Å": ["O -0.12 -1.20 -0.01", "F 0.15 0.59 -1.02", "Sn -0.11 0.63 0.97", "Si 1.06 -2.07 -0.83", "O 1.67 0.79 1.64", "O -1.03 2.27 0.58", "O -1.16 -0.15 2.38", "Si -1.76 2.65 -0.81", "O -2.74 3.85 -0.32"]}, "Bader_charges_and_volumes_in_HSE06": "F -0.63 e and 12.7 Å³; Sn +2.68 e and 11.3 Å³; O -0.96 e and 15.4 Å³; the perfect host's O -1.68 e and 18.2 Å³; the perfect host's Si +3.35 e and 2.7 Å³", "elastic_dipole_eV": {"HSE06": [7.8, 8.5, 2.6, 0.1, -1.5, -3.9], "DD-r²SCAN": [8.6, 9.8, 3.0, -0.1, -1.0, -3.7], "r²SCAN": [8.7, 8.4, 3.8, 0.2, -1.2, -2.6]}, "relaxation_volume_Å3": {"HSE06": 32.8, "DD-r²SCAN": 33.1, "r²SCAN": 30.5}, "slopes_of_the_formation_energy": {"meV_per_%_of_biaxial_strain": {"(0 0 1)": {"HSE06": -159, "DD-r²SCAN": -179, "r²SCAN": -162}}, "meV_per_%_of_strain_under_uniaxial_stress": {"[1 0 0]": {"HSE06": -72, "DD-r²SCAN": -70, "r²SCAN": -68}, "[1 1 0]": {"HSE06": -48, "DD-r²SCAN": -47, "r²SCAN": -45}, "[0 1 0]": {"HSE06": -108, "DD-r²SCAN": -112, "r²SCAN": -90}}}}, {"charge": -1, "net_spin_μB": 0, "structure_in_HSE06": {"point_group_within_0.1_Å": "1", "in_words": "One F lies between the sites, with 1 Sn at 1.98 Å. One Sn has 4 O at 1.94 to 1.98 Å and 1 F at 1.98 Å, and lies 0.28 Å from a site of Si, which in the perfect crystal has 4 neighbours at a mean 1.61 Å. One O lies between the sites, with 1 Si at 1.60 Å and 1 Sn at 1.96 Å. A site of O, which in the perfect crystal has 2 neighbours at a mean 1.61 Å, is empty, with 1 Sn at 1.39 Å and 1 Si at 1.84 Å from its middle. The host's other largest moves are O by 0.54 Å, O by 0.46 Å, O by 0.38 Å and O by 0.35 Å.", "nearest_atoms_Å": ["O -0.77 0.83 0.47", "F 0.71 -0.35 -1.22", "Sn 0.25 -0.83 0.64", "Si -1.43 1.26 -0.93", "O 0.19 -2.63 -0.10", "O 1.99 -0.54 1.47", "O -0.76 -1.41 2.23", "O 3.19 -0.10 -1.74", "O -2.42 2.46 -0.45"]}, "Bader_charges_and_volumes_in_HSE06": "F -0.79 e and 13.7 Å³; Sn +2.69 e and 10.9 Å³; O -1.50 e and 16.4 Å³", "elastic_dipole_eV": {"HSE06": [8.7, 11.5, 2.8, 0.6, -1.1, -3.6], "DD-r²SCAN": [9.3, 12.1, 3.2, 0.5, -1.1, -3.3], "r²SCAN": [9.4, 11.9, 3.7, 0.5, -0.8, -3.0]}, "relaxation_volume_Å3": {"HSE06": 40.2, "DD-r²SCAN": 38.2, "r²SCAN": 36.7}, "relaxation_volume_with_the_Fermi_level_at_the_conduction_band_Å3": {"HSE06": 23.4, "DD-r²SCAN": 17.6, "r²SCAN": 21.7}, "slopes_of_the_formation_energy": {"meV_per_%_of_biaxial_strain": {"(0 0 1)": {"HSE06": -199, "DD-r²SCAN": -209, "r²SCAN": -204}}, "meV_per_%_of_strain_under_uniaxial_stress": {"[1 0 0]": {"HSE06": -78, "DD-r²SCAN": -71, "r²SCAN": -69}, "[1 1 0]": {"HSE06": -74, "DD-r²SCAN": -70, "r²SCAN": -65}, "[0 1 0]": {"HSE06": -133, "DD-r²SCAN": -128, "r²SCAN": -122}}}}], "levels": [{"transition": "(0/-1)", "above_the_valence_band_eV": {"HSE06": 1.6, "DD-r²SCAN": 3.33, "r²SCAN": 0.92}, "growth_of_its_distance_from_the_valence_band_meV_per_GPa": {"HSE06": 46, "DD-r²SCAN": 32, "r²SCAN": 38}, "growth_of_its_distance_from_the_conduction_band_meV_per_GPa": {"HSE06": 59, "DD-r²SCAN": 97, "r²SCAN": 55}}], "agreement_of_the_methods": "Each of the defect's volumes and slopes has 3 methods. Of the 13 that aren't close to zero, they agree on every sign, and their range is a median 11% of the largest size. They agree on the order of the charges' volumes.", "series_in_HSE06": {"hydrostatic_pressure": {"volume_change_%": [-1.5, 0.0, 1.5], "pressure_GPa": [0.52, 0.0, -0.45], "band_gap_eV": [7.754, 7.702, 7.649], "charge_0": {"change_in_formation_energy_meV": [99, 0, -98], "mean_distance_from_F_to_its_1_nearest_Sn_Å": [2.016, 2.012, 2.003], "mean_distance_from_Sn_to_its_4_nearest_O_Å": [1.955, 1.956, 1.959]}, "charge_-1": {"change_in_formation_energy_meV": [122, 0, -122], "mean_distance_from_F_to_its_1_nearest_Sn_Å": [1.977, 1.978, 1.979], "mean_distance_from_Sn_to_its_4_nearest_O_Å": [1.954, 1.955, 1.956]}, "(0/-1)_above_the_valence_band_eV": [1.627, 1.605, 1.581]}, "biaxial_strain_on_(0 0 1)": {"strain_%": [-2.0, -1.0, 0.0, 1.0, 2.0], "stress_GPa": [-1.82, -0.88, 0.0, 0.78, 1.53], "volume_change_per_unit_strain": 1.85, "band_gap_eV": [7.834, 7.768, 7.702, 7.633, 7.55], "rise_of_the_valence_top_beyond_its_mean_slope_meV": [-1, -1, 0, 4, 21], "charge_0": {"change_in_formation_energy_meV": [316, 157, 0, -220, -422], "mean_distance_from_F_to_its_1_nearest_Sn_Å": [2.033, 2.023, 2.012, 1.987, 1.98], "mean_distance_from_Sn_to_its_4_nearest_O_Å": [1.95, 1.953, 1.956, 1.967, 1.972]}, "charge_-1": {"change_in_formation_energy_meV": [398, 198, 0, null, null], "mean_distance_from_F_to_its_1_nearest_Sn_Å": [1.979, 1.978, 1.978, null, null], "mean_distance_from_Sn_to_its_4_nearest_O_Å": [1.953, 1.954, 1.955, null, null]}, "(0/-1)_above_the_valence_band_eV": [1.687, 1.646, 1.605, null, null]}, "uniaxial_stress_along_[1 0 0]_unless_another_is_named": {"strain_%": [-1.0, 0.0, 1.0], "stress_GPa": [-0.8, 0.0, 0.8], "volume_change_per_unit_strain": 0.89, "band_gap_eV": [7.733, 7.702, 7.657], "rise_of_the_valence_top_beyond_its_mean_slope_meV": [0, 0, 13], "charge_0": {"direction": ["[1 1 0]", null, "[0 1 0]"], "change_in_formation_energy_meV": [48, 0, -182], "mean_distance_from_F_to_its_1_nearest_Sn_Å": [2.014, 2.012, 1.989], "mean_distance_from_Sn_to_its_4_nearest_O_Å": [1.956, 1.956, 1.966]}, "charge_-1": {"direction": ["[1 1 0]", null, "[0 1 0]"], "change_in_formation_energy_meV": [75, 0, -154], "mean_distance_from_F_to_its_1_nearest_Sn_Å": [1.977, 1.978, 1.977], "mean_distance_from_Sn_to_its_4_nearest_O_Å": [1.955, 1.955, 1.956]}, "(0/-1)_above_the_valence_band_eV": [1.632, 1.605, 1.633]}}, "run_times": ["HSE06 relaxation and search for lower states of the perfect supercell, in the DFT code (144 atoms): 24 s on one H200.", "HSE06 relaxation and search for lower states, in the DFT code, 3 runs (145 atoms): 26 to 35 s each on one H100.", "HSE06 relaxations and searches for lower states under strain of the perfect supercell, in the DFT code, 2 runs (144 atoms): 36 to 37 s each on one H100.", "HSE06 relaxations and searches for lower states under strain of the perfect supercell, in the DFT code, 2 runs (144 atoms): 38 to 68 s each on one H200.", "HSE06 relaxations and searches for lower states under strain, in the DFT code, 2 runs (145 atoms): 161 to 203 s each on one H100.", "DD-r²SCAN relaxation and search for lower states of the perfect supercell, in the DFT code (144 atoms): 47 s on one H200.", "DD-r²SCAN relaxation and search for lower states, in the DFT code, 2 runs (145 atoms): 40 to 47 s each on one H100.", "r²SCAN relaxation and search for lower states of the perfect supercell, in the DFT code (144 atoms): 97 s on 8 vCPUs (AMD EPYC).", "r²SCAN relaxation and search for lower states, in the DFT code, 2 runs (145 atoms): 177 to 262 s each on 8 vCPUs (AMD EPYC 9755)."]}